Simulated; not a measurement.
{"formula": "Ca7Ni4Ge13", "space_group": "P4/m", "property": "Bader charges", "method": {"name": "r²SCAN, with Bader's analysis of the density", "program": "our DFT code", "known_error": "In our tests on over 100 crystals, our DFT code's and VASP's mean charges of an element differed by 0.01 e in the median, and by about 0.3 e at most, in perchlorates, where our DFT code's match a calculation with all the electrons."}, "notes": ["Sites are numbered by element in the order of the structure's list, and are given only where an element's atoms differ by 0.05 e or more.", "A Bader charge is not an oxidation state: in a salt it's usually smaller, and in an alloy it also counts how the atoms share the space.", "Our own script averages the atoms' charges, and gives any maximum of the density on a bond between two like atoms of a non-metal or metalloid to those atoms.", "Electrons between the atoms, as in an electride, count as an atom's unless the density has a maximum there."], "structure": {"cell": {"a": 10.315, "c": 4.301}, "sites": [["Ca", "1a", 0, 0, 0], ["Ca", "2f", 0, 0.5, 0.5], ["Ca", "4k", 0.334, 0.334, 0.5], ["Ni", "4j", 0.1147, 0.2778, 0], ["Ge", "1c", 0.5, 0.5, 0], ["Ge", "4j", 0.116, 0.7134, 0], ["Ge", "4j", 0.2124, 0.4901, 0], ["Ge", "4k", 0.0692, 0.19, 0.5]], "relaxed_in": "r²SCAN", "starting_structure": "a guess, made by putting other elements into another crystal's structure, and relaxing or resizing it with learned potentials"}, "values": {"mean_charges_e": {"Ca": 1.35, "Ni": -0.44, "Ge": -0.59}, "charges_of_unlike_sites_e": {"Ca1": 1.33, "Ca2": 1.38, "Ca3": 1.34, "Ge1": -0.91, "Ge2": -0.37, "Ge3": -1.02, "Ge4": -0.31}, "mean_basin_volumes_Å3": {"Ca": 13.3, "Ni": 15.2, "Ge": 23.3}}, "ground_state": {"method": "r²SCAN", "program": "our DFT code", "energy_above_hull_meV_per_atom": 54, "magnetic_order": "none"}, "run_times": {"this_property": ["Our DFT code, r²SCAN single point with Bader charges (24 atoms, 192 k-points): 61 s on 16 vCPUs (Intel Xeon)."]}}